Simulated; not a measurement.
{"formula": "Ag5BiF8", "space_group": "I-4", "property": "infrared spectrum", "method": {"name": "r²SCAN, from the harmonic vibrations at Γ and the Born charges", "program": "dft", "known_error": "In our tests of r²SCAN on 200 measured infrared and Raman lines of 41 crystals, half of the frequencies were within 1.6% and nine in ten within 7%, soft ones worst, but no intensity was compared with a measurement."}, "notes": ["By symmetry, the optical modes are 9A, seen in Raman spectra alone; and 10B + 10E, seen in both Raman and infrared spectra.", "Only a few kinds of bond are examined in naming a mode's motion, so it may also stretch others.", "The lines are at their harmonic, transverse frequencies. Stability away from Γ wasn't calculated. Intensities are areas, averaged over directions and for a mole of the formula as it's written. A relative one has the largest as 100, and is null where symmetry forbids the line. Brackets give the direction of the field that is absorbed. Only the main shares of the kinetic energy are given.", "The values leave out spin–orbit coupling.", "The remaining notes are on the crystal's structure and ground state.", "r²SCAN puts Cu's and Ag's filled d levels too high, so such a compound's gap is typically 1 to 2 eV too narrow, and can close."], "caution": "Some of these results are doubtful; see the notes after them.", "values": {"infrared_active_lines": 20, "strongest_line_cm-1": 175, "its_intensity_km_per_mol": 1212, "total_intensity_km_per_mol": 3624, "highest_polar_longitudinal_frequency_cm-1": 342, "lines": [{"frequency_cm-1": 21, "symmetry": "E (⊥ c)", "relative_intensity": 0, "raman_active": true, "kinetic_energy": "Ag 68%, F 30%"}, {"frequency_cm-1": 29, "symmetry": "B (∥ c)", "relative_intensity": 0, "raman_active": true, "kinetic_energy": "Ag 67%, F 32%"}, {"frequency_cm-1": 37, "symmetry": "B (∥ c)", "relative_intensity": 2, "raman_active": true, "kinetic_energy": "Ag 90%"}, {"frequency_cm-1": 45, "symmetry": "A", "relative_intensity": null, "raman_active": true, "kinetic_energy": "Ag 95%"}, {"frequency_cm-1": 61, "symmetry": "E (⊥ c)", "relative_intensity": 2, "raman_active": true, "kinetic_energy": "Ag 84%"}, {"frequency_cm-1": 68, "symmetry": "A", "relative_intensity": null, "raman_active": true, "kinetic_energy": "Ag 84%, F 16%"}, {"frequency_cm-1": 80, "symmetry": "B (∥ c)", "relative_intensity": 0, "raman_active": true, "kinetic_energy": "Ag 90%"}, {"frequency_cm-1": 88, "symmetry": "E (⊥ c)", "relative_intensity": 8, "raman_active": true, "kinetic_energy": "Ag 67%, F 25%"}, {"frequency_cm-1": 91, "symmetry": "A", "relative_intensity": null, "raman_active": true, "kinetic_energy": "Ag 84%, F 16%"}, {"frequency_cm-1": 99, "symmetry": "B (∥ c)", "relative_intensity": 0, "raman_active": true, "kinetic_energy": "F 42%, Ag 31%, Bi 27%"}, {"frequency_cm-1": 108, "symmetry": "E (⊥ c)", "relative_intensity": 5, "raman_active": true, "kinetic_energy": "Ag 52%, Bi 33%, F 15%"}, {"frequency_cm-1": 133, "symmetry": "A", "relative_intensity": null, "raman_active": true, "kinetic_energy": "F 95%", "motion": "turns BiF₈ groups"}, {"frequency_cm-1": 140, "symmetry": "B (∥ c)", "relative_intensity": 3, "raman_active": true, "kinetic_energy": "Ag 43%, Bi 38%, F 19%"}, {"frequency_cm-1": 143, "symmetry": "E (⊥ c)", "relative_intensity": 7, "raman_active": true, "kinetic_energy": "F 65%, Ag 26%"}, {"frequency_cm-1": 156, "symmetry": "A", "relative_intensity": null, "raman_active": true, "kinetic_energy": "F 86%", "motion": "bends BiF₈ groups"}, {"frequency_cm-1": 160, "symmetry": "E (⊥ c)", "relative_intensity": 33, "raman_active": true, "kinetic_energy": "F 83%", "motion": "bends BiF₈ groups"}, {"frequency_cm-1": 175, "symmetry": "B (∥ c)", "relative_intensity": 100, "raman_active": true, "kinetic_energy": "F 79%, Ag 16%"}, {"frequency_cm-1": 181, "symmetry": "E (⊥ c)", "relative_intensity": 51, "raman_active": true, "kinetic_energy": "F 78%"}, {"frequency_cm-1": 183, "symmetry": "A", "relative_intensity": null, "raman_active": true, "kinetic_energy": "F 85%", "motion": "bends BiF₈ groups"}, {"frequency_cm-1": 202, "symmetry": "B (∥ c)", "relative_intensity": 1, "raman_active": true, "kinetic_energy": "F 96%", "motion": "bends BiF₈ groups"}, {"frequency_cm-1": 208, "symmetry": "E (⊥ c)", "relative_intensity": 74, "raman_active": true, "kinetic_energy": "F 85%"}, {"frequency_cm-1": 223, "symmetry": "B (∥ c)", "relative_intensity": 0, "raman_active": true, "kinetic_energy": "F 99%", "motion": "bends BiF₈ groups"}, {"frequency_cm-1": 242, "symmetry": "B (∥ c)", "relative_intensity": 0, "raman_active": true, "kinetic_energy": "F 99%", "motion": "bends BiF₈ groups"}, {"frequency_cm-1": 245, "symmetry": "A", "relative_intensity": null, "raman_active": true, "kinetic_energy": "F 98%", "motion": "stretches Bi–F antisymmetrically"}, {"frequency_cm-1": 251, "symmetry": "E (⊥ c)", "relative_intensity": 11, "raman_active": true, "kinetic_energy": "F 93%", "motion": "bends BiF₈ groups"}, {"frequency_cm-1": 285, "symmetry": "E (⊥ c)", "relative_intensity": 2, "raman_active": true, "kinetic_energy": "F 99%", "motion": "stretches Bi–F antisymmetrically"}, {"frequency_cm-1": 295, "symmetry": "B (∥ c)", "relative_intensity": 0, "raman_active": true, "kinetic_energy": "F 100%", "motion": "stretches Bi–F antisymmetrically"}, {"frequency_cm-1": 315, "symmetry": "A", "relative_intensity": null, "raman_active": true, "kinetic_energy": "F 100%", "motion": "bends BiF₈ groups"}, {"frequency_cm-1": 387, "symmetry": "A", "relative_intensity": null, "raman_active": true, "kinetic_energy": "F 100%", "motion": "stretches Bi–F symmetrically"}]}, "structure": {"cell": {"a": 7.301, "c": 7.365}, "sites": [["Ag", "2a", 0, 0, 0], ["Ag", "8g", 0.0927, 0.2504, 0.6635], ["Bi", "2c", 0, 0.5, 0.25], ["F", "8g", 0.0478, 0.3214, 0.9834], ["F", "8g", 0.0706, 0.2009, 0.3345]], "relaxed_in": "r²SCAN", "starting_structure": "a guess, made by putting other elements into another crystal's structure, and relaxing or resizing it with learned potentials"}, "ground_state": {"method": "r²SCAN", "program": "dft", "energy_above_hull_meV_per_atom": 1, "magnetic_order": "none"}, "notes_on_the_results": {"notes": ["The Born charges, as means over directions and each element's atoms, are 1.44 for Ag, 4.72 for Bi and −1.49 for F. A line's dipole needn't follow from the mean Born charges, since their principal values run from 1.04 to 1.61 for Ag and from −2.18 to −1.02 for F.", "The stiffness against its softest strain is too small, or too uncertain, to tell whether the structure is mechanically stable."]}, "run_times": {"this_property": ["r²SCAN DFPT Γ-point phonons, permittivity and Born charges with their ground state (14 atoms, 72 k-points, further k-points of its own for the field's response): 75 s on 16 vCPUs (Intel Xeon)."]}}